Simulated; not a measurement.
{"formula": "Ba(PF6)F", "space_group": "P-1", "property": "Bader charges", "method": {"name": "r²SCAN, with Bader's analysis of the density", "program": "our DFT code", "known_error": "In our tests on over 100 crystals, our DFT code's and VASP's mean charges of an element differed by 0.01 e in the median, and by about 0.3 e at most, in perchlorates, where our DFT code's match a calculation with all the electrons."}, "notes": ["A Bader charge is not an oxidation state: in a salt it's usually smaller, and in an alloy it also counts how the atoms share the space.", "Our own script averages the atoms' charges, and gives any maximum of the density on a bond between two like atoms of a non-metal or metalloid to those atoms.", "The remaining notes are on the crystal's structure and ground state.", "The gap of a halide in r²SCAN is typically 25 to 35% too narrow, by our tests."], "structure": {"cell": {"a": 4.705, "b": 7.306, "c": 7.516, "alpha": 106.23, "beta": 102.12, "gamma": 90.3}, "sites": [["Ba", "2i", 0.1691, 0.3317, 0.2772], ["P", "2i", 0.3576, 0.1907, 0.7951], ["F", "2i", 0.1096, 0.0691, 0.8459], ["F", "2i", 0.1492, 0.1808, 0.5941], ["F", "2i", 0.2149, 0.386, 0.8942], ["F", "2i", 0.2837, 0.5905, 0.5946], ["F", "2i", 0.3951, 0.6865, 0.2478], ["F", "2i", 0.4367, 0.7954, 0.9973], ["F", "2i", 0.5048, 0.0045, 0.2964]], "relaxed_in": "r²SCAN", "starting_structure": "a guess, made by putting other elements into another crystal's structure, and relaxing or resizing it with learned potentials"}, "values": {"mean_charges_e": {"Ba": 1.77, "P": 4.0, "F": -0.82}, "mean_basin_volumes_Å3": {"Ba": 24.1, "P": 2.1, "F": 13.5}}, "ground_state": {"method": "r²SCAN", "program": "our DFT code", "energy_above_hull_meV_per_atom": 0, "magnetic_order": "none"}, "run_times": {"this_property": ["Our DFT code, r²SCAN single point with Bader charges (18 atoms, 160 k-points): 21 s on 16 vCPUs (AMD EPYC)."]}}